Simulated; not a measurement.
{"formula": "BaGa2Te4", "space_group": "P4/nbm", "property": "Bader charges", "method": {"name": "r²SCAN+rVV10, with Bader's analysis of the density", "program": "our DFT code", "known_error": "In our tests on over 100 crystals, our DFT code's and VASP's mean charges of an element differed by 0.01 e in the median, and by about 0.3 e at most, in perchlorates, where our DFT code's match a calculation with all the electrons."}, "notes": ["Sites are numbered by element in the order of the structure's list, and are given only where an element's atoms differ by 0.05 e or more.", "A Bader charge is not an oxidation state: in a salt it's usually smaller, and in an alloy it also counts how the atoms share the space.", "Our own script averages the atoms' charges, and gives any maximum of the density on a bond between two like atoms of a non-metal or metalloid to those atoms.", "The values leave out spin–orbit coupling.", "The remaining notes are on the crystal's structure and ground state.", "Without spin–orbit coupling, a narrow gap in r²SCAN+rVV10 of a compound of Sb, Te, Hg or Tl can be too wide as well as too narrow.", "With spin–orbit coupling a gap in r²SCAN+rVV10 is usually too narrow, so it needn't be nearer the real one than the gap without."], "structure": {"origin_choice": 2, "cell": {"a": 8.495, "c": 6.73}, "sites": [["Ba", "2a", 0.25, 0.25, 0], ["Ga", "2c", 0.75, 0.25, 0], ["Ga", "2d", 0.75, 0.25, 0.5], ["Te", "8m", 0.0807, 0.9193, 0.2519]], "relaxed_in": "r²SCAN+rVV10", "starting_structure": "a guess, made by putting other elements into another crystal's structure, and relaxing or resizing it with learned potentials"}, "values": {"mean_charges_e": {"Ba": 1.44, "Ga": 0.71, "Te": -0.72}, "charges_of_unlike_sites_e": {"Ga1": 0.67, "Ga2": 0.75}, "mean_basin_volumes_Å3": {"Ba": 29.0, "Ga": 16.9, "Te": 44.0}}, "ground_state": {"method": "r²SCAN+rVV10", "program": "our DFT code", "energy_above_hull_meV_per_atom": 0, "magnetic_order": "none"}, "run_times": {"this_property": ["Our DFT code, r²SCAN+rVV10 single point with Bader charges (14 atoms, 72 k-points): 38 s on 4 vCPUs (AMD EPYC)."]}}